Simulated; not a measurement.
{"series": "Diffusion of Mn in place of Ru, with one Ru vacancy, along grain boundaries of RuAl (CsCl type)", "what_changes": "the boundary", "about": "These values are gathered from the members' own records, and the series may have further members that aren't given here. A pair of members is compared in the methods that have both. The methods disagree on it if two put it in opposite orders, each by more than any stated margin, and it's otherwise too close to tell if one is within that margin. Signs are counted likewise. A percentage is null where the mean size is within the margin. Agreement between methods doesn't show that they're right.", "quantities": [{"quantity": "migration barrier in the easiest direction, in eV", "methods_and_checks": ["r²SCAN forms and saddles in the DFT code, from a learned potential's search, with the other methods as single points on those structures, scaled to their own lattices. They're at 0 K, with one defect in a small periodic cell. Each migration barrier counts from the lowest state in its own cell, so a boundary that binds the mover can have a higher one than the crystal and still carry more. A migration barrier leaves out the cost of forming the defect. Antisites weren't sought beside a guest, while one of the host's own defects stands for any small group that was found with that atom less or more. Too few measurements could be compared to pass or fail our migration barriers in conducting compounds. The mean error of r²SCAN was 1.56 eV for 3 loosely measured activation energies of guests in films of TiN (205% of their size, with all of ours too high). Such measurements disagree widely, and a film may have open gaps between its grains."], "members": [{"member": "Σ3 (112)[1-10] symmetric tilt boundary", "note": "For Mn in place of Ru, with one Ru vacancy, at the boundary: its route along [11-1] passes a form with an atom on another element's site, and such routes weren't sought systematically.", "r²SCAN": 2.36, "PBEsol": 2.32, "RPBE": 2.15}, {"member": "Σ5 (210)[001] symmetric tilt boundary", "r²SCAN": 2.28, "PBEsol": 2.4, "RPBE": 2.14}, {"member": "Σ5 (310)[001] symmetric tilt boundary", "note": "For Mn in place of Ru, with one Ru vacancy, at the boundary: in this narrow cell it can travel through its periodic image, by a closed row of displaced atoms or by leaving a part of itself behind, which is no lone defect's route. Such forms, and the hops whose proposed paths do so, were set aside. ", "r²SCAN": 2.26, "PBEsol": 2.5, "RPBE": 2.2}, {"member": "Σ7 (321)[-111] symmetric tilt boundary", "note": "For Mn in place of Ru, with one Ru vacancy, at the boundary: its route along [-111] passes a form with an atom on another element's site, and such routes weren't sought systematically.", "r²SCAN": 2.75, "PBEsol": 2.98, "RPBE": 2.57}, {"member": "Σ3 (111)[1-10] symmetric tilt boundary", "r²SCAN": 2.53, "PBEsol": 2.75, "RPBE": 2.34}, {"member": "Σ9 (221)[1-10] symmetric tilt boundary", "r²SCAN": 1.83, "PBEsol": 2.17, "RPBE": 1.86}], "agreement": {"margin": 0.05, "PBEsol against r²SCAN": {"on_each_member's_sign": {"agree": 6, "disagree": 0}, "on_each_pair's_order": {"agree": 12, "disagree": 2, "too_close_to_tell": 1}, "mean_difference": 0.185, "mean_absolute_difference_as_percent_of_the_mean_size": 8.5, "mean_absolute_difference_in_changes_between_members_as_percent_of_their_mean_size": 41.3}, "RPBE against r²SCAN": {"on_each_member's_sign": {"agree": 6, "disagree": 0}, "on_each_pair's_order": {"agree": 12, "disagree": 0, "too_close_to_tell": 3}, "mean_difference": -0.125, "mean_absolute_difference_as_percent_of_the_mean_size": 5.8, "mean_absolute_difference_in_changes_between_members_as_percent_of_their_mean_size": 29.7}}}, {"quantity": "segregation energy of the lowest state, in eV (negative where it's bound)", "methods_and_checks": ["r²SCAN forms and saddles in the DFT code, from a learned potential's search, with the other methods as single points on those structures, scaled to their own lattices. They're at 0 K, with one defect in a small periodic cell. Each migration barrier counts from the lowest state in its own cell, so a boundary that binds the mover can have a higher one than the crystal and still carry more. A migration barrier leaves out the cost of forming the defect. Antisites weren't sought beside a guest, while one of the host's own defects stands for any small group that was found with that atom less or more. Too few measurements could be compared to pass or fail our migration barriers in conducting compounds. The mean error of r²SCAN was 1.56 eV for 3 loosely measured activation energies of guests in films of TiN (205% of their size, with all of ours too high). Such measurements disagree widely, and a film may have open gaps between its grains. "], "members": [{"member": "Σ3 (112)[1-10] symmetric tilt boundary", "note": "For Mn in place of Ru, with one Ru vacancy, at the boundary: its route along [11-1] passes a form with an atom on another element's site, and such routes weren't sought systematically. ", "r²SCAN": -0.41, "PBEsol": -0.36, "RPBE": -0.33}, {"member": "Σ5 (210)[001] symmetric tilt boundary", "r²SCAN": -1.23, "PBEsol": -1.23, "RPBE": -1.13}, {"member": "Σ5 (310)[001] symmetric tilt boundary", "note": "For Mn in place of Ru, with one Ru vacancy, at the boundary: in this narrow cell it can travel through its periodic image, by a closed row of displaced atoms or by leaving a part of itself behind, which is no lone defect's route. Such forms, and the hops whose proposed paths do so, were set aside. ", "r²SCAN": -1.02, "PBEsol": -1.03, "RPBE": -0.99}, {"member": "Σ7 (321)[-111] symmetric tilt boundary", "note": "For Mn in place of Ru, with one Ru vacancy, at the boundary: its route along [-111] passes a form with an atom on another element's site, and such routes weren't sought systematically.", "r²SCAN": -1.07, "PBEsol": -1.17, "RPBE": -0.99}, {"member": "Σ3 (111)[1-10] symmetric tilt boundary"}, {"member": "Σ9 (221)[1-10] symmetric tilt boundary", "r²SCAN": -0.93, "PBEsol": -1.05, "RPBE": -0.92}]}, {"quantity": "migration barrier in the easiest direction less the perfect crystal's, in eV", "methods_and_checks": ["r²SCAN forms and saddles in the DFT code, from a learned potential's search, with the other methods as single points on those structures, scaled to their own lattices. They're at 0 K, with one defect in a small periodic cell. Each migration barrier counts from the lowest state in its own cell, so a boundary that binds the mover can have a higher one than the crystal and still carry more. A migration barrier leaves out the cost of forming the defect. Antisites weren't sought beside a guest, while one of the host's own defects stands for any small group that was found with that atom less or more. Too few measurements could be compared to pass or fail our migration barriers in conducting compounds. The mean error of r²SCAN was 1.56 eV for 3 loosely measured activation energies of guests in films of TiN (205% of their size, with all of ours too high). Such measurements disagree widely, and a film may have open gaps between its grains."], "members": [{"member": "Σ3 (112)[1-10] symmetric tilt boundary", "note": "For Mn in place of Ru, with one Ru vacancy, at the boundary: its route along [11-1] passes a form with an atom on another element's site, and such routes weren't sought systematically. ", "r²SCAN": 0.04, "PBEsol": -0.11, "RPBE": -0.02}, {"member": "Σ5 (210)[001] symmetric tilt boundary", "r²SCAN": -0.03, "PBEsol": -0.02, "RPBE": -0.02}, {"member": "Σ5 (310)[001] symmetric tilt boundary", "note": "For Mn in place of Ru, with one Ru vacancy, at the boundary: in this narrow cell it can travel through its periodic image, by a closed row of displaced atoms or by leaving a part of itself behind, which is no lone defect's route. Such forms, and the hops whose proposed paths do so, were set aside. ", "r²SCAN": -0.05, "PBEsol": 0.08, "RPBE": 0.04}, {"member": "Σ7 (321)[-111] symmetric tilt boundary", "note": "For Mn in place of Ru, with one Ru vacancy, at the boundary: its route along [-111] passes a form with an atom on another element's site, and such routes weren't sought systematically.", "r²SCAN": 0.44, "PBEsol": 0.56, "RPBE": 0.41}, {"member": "Σ3 (111)[1-10] symmetric tilt boundary", "r²SCAN": 0.21, "PBEsol": 0.33, "RPBE": 0.17}, {"member": "Σ9 (221)[1-10] symmetric tilt boundary", "r²SCAN": -0.48, "PBEsol": -0.25, "RPBE": -0.3}], "agreement": {"margin": 0.05, "PBEsol against r²SCAN": {"on_each_member's_sign": {"agree": 3, "disagree": 0, "too_close_to_tell": 3}, "on_each_pair's_order": {"agree": 12, "disagree": 2, "too_close_to_tell": 1}, "mean_difference": 0.0767, "mean_absolute_difference_as_percent_of_the_mean_size": 60.8, "mean_absolute_difference_in_changes_between_members_as_percent_of_their_mean_size": 41.5}, "RPBE against r²SCAN": {"on_each_member's_sign": {"agree": 3, "disagree": 0, "too_close_to_tell": 3}, "on_each_pair's_order": {"agree": 12, "disagree": 1, "too_close_to_tell": 2}, "mean_difference": 0.025, "mean_absolute_difference_as_percent_of_the_mean_size": 32.8, "mean_absolute_difference_in_changes_between_members_as_percent_of_their_mean_size": 29.9}}}, {"quantity": "activation energy of that mover's dilute flux in the easiest direction less the perfect crystal's, in eV (with the segregation energy counted)", "methods_and_checks": ["r²SCAN forms and saddles in the DFT code, from a learned potential's search, with the other methods as single points on those structures, scaled to their own lattices. They're at 0 K, with one defect in a small periodic cell. Each migration barrier counts from the lowest state in its own cell, so a boundary that binds the mover can have a higher one than the crystal and still carry more. A migration barrier leaves out the cost of forming the defect. Antisites weren't sought beside a guest, while one of the host's own defects stands for any small group that was found with that atom less or more. Too few measurements could be compared to pass or fail our migration barriers in conducting compounds. The mean error of r²SCAN was 1.56 eV for 3 loosely measured activation energies of guests in films of TiN (205% of their size, with all of ours too high). Such measurements disagree widely, and a film may have open gaps between its grains. "], "members": [{"member": "Σ3 (112)[1-10] symmetric tilt boundary", "note": "For Mn in place of Ru, with one Ru vacancy, at the boundary: its route along [11-1] passes a form with an atom on another element's site, and such routes weren't sought systematically. ", "r²SCAN": -0.37, "PBEsol": -0.46, "RPBE": -0.35}, {"member": "Σ5 (210)[001] symmetric tilt boundary", "r²SCAN": -1.26, "PBEsol": -1.25, "RPBE": -1.14}, {"member": "Σ5 (310)[001] symmetric tilt boundary", "note": "For Mn in place of Ru, with one Ru vacancy, at the boundary: in this narrow cell it can travel through its periodic image, by a closed row of displaced atoms or by leaving a part of itself behind, which is no lone defect's route. Such forms, and the hops whose proposed paths do so, were set aside. ", "r²SCAN": -1.07, "PBEsol": -0.95, "RPBE": -0.95}, {"member": "Σ7 (321)[-111] symmetric tilt boundary", "note": "For Mn in place of Ru, with one Ru vacancy, at the boundary: its route along [-111] passes a form with an atom on another element's site, and such routes weren't sought systematically.", "r²SCAN": -0.63, "PBEsol": -0.62, "RPBE": -0.58}, {"member": "Σ3 (111)[1-10] symmetric tilt boundary", "r²SCAN": -0.54, "PBEsol": -0.71, "RPBE": -0.56}, {"member": "Σ9 (221)[1-10] symmetric tilt boundary", "r²SCAN": -1.41, "PBEsol": -1.3, "RPBE": -1.22}], "agreement": {"margin": 0.05, "PBEsol against r²SCAN": {"on_each_member's_sign": {"agree": 6, "disagree": 0}, "on_each_pair's_order": {"agree": 13, "disagree": 1, "too_close_to_tell": 1}, "mean_difference": -0.00167, "mean_absolute_difference_as_percent_of_the_mean_size": 9.7, "mean_absolute_difference_in_changes_between_members_as_percent_of_their_mean_size": 26.3}, "RPBE against r²SCAN": {"on_each_member's_sign": {"agree": 6, "disagree": 0}, "on_each_pair's_order": {"agree": 14, "disagree": 0, "too_close_to_tell": 1}, "mean_difference": 0.08, "mean_absolute_difference_as_percent_of_the_mean_size": 9.8, "mean_absolute_difference_in_changes_between_members_as_percent_of_their_mean_size": 18.2}}}]}